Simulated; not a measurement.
{"property": "the segregation of a surface solute to a step, and its effect on the step's energy", "crystal": "fcc Pt", "terrace": "(111)", "step": "the B step (close-packed, with a triangular microfacet)", "guest": "Co", "series": ["Solutes at the B step (close-packed, with a triangular microfacet) on Pt(111), by the guest", "Co as a solute at steps, by the surface and its step"], "method": "Plane-wave PAW DFT in VASP 6.6.1, in PBEsol, RPBE and LDA, with the datasets Co and Pt (made for PBE), a cutoff of 400 eV and 0.3 eV of first-order Methfessel–Paxton smearing, from which the energies are extrapolated to none. PBEsol relaxed the atoms, keeping their symmetry, until no force passed 0.020 eV/Å, with rough real-space projectors and 8 k-points in the whole zone. Each method's energy is a single point on that structure, stretched to the method's own bulk lattice, on 16 k-points in PBEsol and as dense a mesh in the others. The guest began with 2 μB (shared over all its dataset's valence electrons) in every run, with collinear spins, from a density without spin. The guest's moment is that within its PAW sphere. The LDA takes the place of r²SCAN+rVV10, in which the whole Pt slab turned ferromagnetic in some runs with Co or Fe and not in others. With Co at one site, two starts ended 0.13 eV apart. There is no spin–orbit, zero-point or thermal term. No reconstruction was tried, though some real faces and edges have one. The slab is a (332) vicinal face of 81 atoms, about 5 layers thick with its lowest 39 atoms held, whose terraces are 12.8 Å wide. It has one guest in each 8.3 Å along the steps. All sites share that cell and k-mesh, and the single points have a dipole correction.", "definitions": "The guest took the place of one Pt atom in the top layer: in the terrace's middle, in the step's edge, or in its foot, which is the lower terrace's first bare row. It was also added against the step, where the next row would begin, and in each sort of hollow in the terrace's middle. Those slabs have one more Pt atom, which is counted at the bulk metal's energy, as if it came from a kink. Deeper sites, kinks and pairs of guests weren't tried, and any of them may lie lower. The binding is the lowest energy in the terrace's middle less the lowest at the step, so a positive one means that the guest gathers at steps. The ratio of occupancies is the Boltzmann factor of that alone, for dilute guests in equilibrium. The change in the step's energy is for moving one guest from the terraces to each 8.3 Å of step. Distances are PBEsol's, with the edge and the terrace's plane taken at the unrelaxed sites, and neighbours' coordinates are along the step, across it towards the lower terrace, and up from the terrace. A change in the work function is from the clean slab's, is converged only to about 0.04 eV, and is left out where a run's density hadn't settled enough for that.", "known_errors": "This method missed our check against 30 observations of whether a guest gathers at steps, which asked it to beat always guessing steps. The sign of r²SCAN+rVV10's binding was right in 27 of the 29 that it was run on, and PBEsol's and RPBE's in 28 of 30, exactly as many as by that guess. Every wrong sign was that of a binding within about 0.06 eV of zero, and r²SCAN+rVV10's for Fe in Pt compared unlike magnetic states. The test is weak: only two of the observed guests stay on terraces, several were seen as rows and not as single atoms, and it doesn't test the binding's size. Those counts are for our usual k-mesh. On a denser one, r²SCAN+rVV10's binding of S on Cu(100) goes from just under zero to 0.02 eV, which makes that sign wrong too. The cell's size is the largest numerical error that we found. In PBEsol tests of guests on Cu, Mo and Ru, terraces about 1.5 times as wide moved the binding by 0.01 to 0.12 eV, which is 5 to 40% of those over 0.1 eV. From five to seven layers, that of Cu in Mo ranged from 0.30 to 0.35 eV. From five to eight, that of In in Cu fell from 0.13 to 0.09 eV, though on a denser k-mesh only from 0.11 to 0.10. Denser meshes moved four guests' bindings by at most 0.02 eV (17%), but that of S on a thinner slab of Cu(100) from 0.03 to 0.06 eV. For 40 guests on Cu and Ag that we chose for their sensitivity to the mesh, one 1.4 times as dense each way as our usual one moved the bindings by a median of 0.03 eV and by at most 0.05 eV, and those over 0.1 eV by 4 to 30%. On Al, a mesh 1.7 times as dense each way as our usual one moved them by up to 0.05 eV, which took that of Ag from 0.25 to 0.20 eV (20%). Relaxing in each method moved those of In and O on Cu, which have no spin, by under 0.01 eV (5%). In r²SCAN+rVV10 it lowered that of Mo in Cu, whose moment differs between methods, by 0.03 eV (19%). Randomly moved starts found no lower site in four cases.", "binding_to_the_step_eV": {"PBEsol": 0.05, "RPBE": 0.01, "LDA": 0.08}, "agreement": "Its sign is too close to tell in at least one method, which is within 0.05 eV of zero.", "energies_relative_to_that_in_the_terrace_eV": {"in the edge": {"PBEsol": -0.05, "RPBE": 0.0, "LDA": -0.08}, "in the foot": {"PBEsol": 0.02, "RPBE": -0.01, "LDA": 0.04}, "added against the step": {"PBEsol": 0.38, "RPBE": 0.45, "LDA": 0.36}, "added on the terrace": {"PBEsol": 1.1, "RPBE": 0.92, "LDA": 1.14}}, "lowest_at_the_step": {"PBEsol": "in the edge", "RPBE": "in the foot, or in the edge, within 0.05 eV", "LDA": "in the edge"}, "check_of_the_k_mesh": "On the relaxations' mesh, which is about 1.5 times as coarse each way, PBEsol's binding changes by +10 meV (19%), and its energies relative to the terrace by up to 28 meV. The values' own mesh usually errs by much less.", "log10_of_the_ratio_of_the_best_step_site's_occupancy_to_the_best_terrace_site's": {"25 °C": {"PBEsol": 0.9, "RPBE": 0.2, "LDA": 1.3}, "200 °C": {"PBEsol": 0.6, "RPBE": 0.1, "LDA": 0.8}, "400 °C": {"PBEsol": 0.4, "RPBE": 0.1, "LDA": 0.6}}, "change_in_the_step's_energy_at_this_coverage_meV_per_ang": {"PBEsol": -6, "RPBE": -2, "LDA": -9}, "clean_step_energy_from_thicker_slabs_meV_per_ang": {"PBEsol": 101, "RPBE": 55, "LDA": 111}, "sites": [{"site": 1, "place": "in the terrace", "nearest_atoms": "3 Pt beneath the surface at 2.62 to 2.63 Å and 6 Pt of the terrace at 2.66 to 2.74 Å", "above_the_terrace's_plane_ang": -0.18, "energy_relative_to_that_in_the_terrace_eV": {"PBEsol": 0.0, "RPBE": 0.0, "LDA": 0.0}, "moment_muB": {"PBEsol": 2.1, "RPBE": 2.2, "LDA": 1.9}, "neighbours_from_the_guest_ang": ["Pt 0.00 -1.60 -2.07", "Pt 1.37 0.76 -2.11", "Pt -1.37 0.76 -2.11", "Pt 1.37 -2.27 0.21", "Pt -1.37 -2.27 0.21", "Pt 1.37 2.31 0.14", "Pt -1.37 2.31 0.14", "Pt 2.74 0.01 0.15", "Pt -2.74 0.01 0.15"]}, {"site": 2, "place": "in the edge", "nearest_atoms": "1 Pt beneath the surface at 2.45 Å, 2 Pt of the foot at 2.60 Å, 2 Pt of the terrace at 2.60 Å and 2 Pt of the edge at 2.76 Å", "beyond_the_edge_ang": -0.28, "above_the_edge_ang": -0.24, "energy_relative_to_that_in_the_terrace_eV": {"PBEsol": -0.05, "RPBE": 0.0, "LDA": -0.08}, "moment_muB": {"PBEsol": 2.1, "RPBE": 2.2, "LDA": 2.0}, "neighbours_from_the_guest_ang": ["Pt 0.00 -1.25 -2.10", "Pt -1.36 -2.20 0.16", "Pt 1.36 -2.20 0.16", "Pt -1.36 1.24 -1.83", "Pt 1.36 1.24 -1.83", "Pt 2.75 0.05 0.10", "Pt -2.75 0.05 0.10"]}, {"site": 3, "place": "in the foot", "nearest_atoms": "2 Pt of the edge at 2.68 Å, 2 Pt of the terrace at 2.71 Å, 5 Pt beneath the surface at 2.72 to 2.84 Å and 2 Pt of the foot at 2.72 Å", "beyond_the_edge_ang": 0.92, "above_the_edge_ang": -2.22, "energy_relative_to_that_in_the_terrace_eV": {"PBEsol": 0.02, "RPBE": -0.01, "LDA": 0.04}, "moment_muB": {"PBEsol": 2.1, "RPBE": 2.2, "LDA": 2.0}, "neighbours_from_the_guest_ang": ["Pt 1.34 -1.11 2.04", "Pt -1.34 -1.11 2.04", "Pt 1.36 2.35 -0.01", "Pt -1.36 2.35 -0.01", "Pt 1.37 0.71 -2.23", "Pt -1.37 0.71 -2.23", "Pt 2.72 0.05 0.08", "Pt -2.72 0.05 0.08", "Pt 0.00 -1.62 -2.30", "Pt 1.38 -2.48 -0.16", "Pt -1.38 -2.48 -0.16"]}, {"site": 4, "place": "added against the step", "nearest_atoms": "1 Pt of the foot at 2.40 Å, 2 Pt of the terrace at 2.55 Å and 2 Pt of the edge at 2.58 Å", "beyond_the_edge_ang": 2.08, "above_the_edge_ang": -0.29, "energy_relative_to_that_in_the_terrace_eV": {"PBEsol": 0.38, "RPBE": 0.45, "LDA": 0.36}, "change_in_the_work_function_eV": {"PBEsol": -0.15}, "moment_muB": {"PBEsol": 2.1, "RPBE": 2.2, "LDA": 2.0}, "neighbours_from_the_guest_ang": ["Pt 0.00 -1.23 -2.06", "Pt -1.38 1.22 -1.77", "Pt 1.38 1.22 -1.77", "Pt -1.37 -2.18 0.15", "Pt 1.37 -2.18 0.15"]}, {"site": 5, "place": "added on the terrace, in an fcc hollow", "nearest_atoms": "3 Pt of the terrace at 2.37 to 2.38 Å", "above_the_terrace's_plane_ang": 1.74, "energy_relative_to_that_in_the_terrace_eV": {"PBEsol": 1.1, "RPBE": 0.92, "LDA": 1.14}, "change_in_the_work_function_eV": {"PBEsol": -0.59}, "moment_muB": {"PBEsol": 2.1, "RPBE": 2.2, "LDA": 2.0}, "neighbours_from_the_guest_ang": ["Pt 1.47 0.71 -1.71", "Pt -1.47 0.71 -1.71", "Pt 0.00 -1.69 -1.68"]}, {"site": 6, "place": "added on the terrace, in an hcp hollow", "nearest_atoms": "3 Pt of the terrace at 2.37 to 2.39 Å", "above_the_terrace's_plane_ang": 1.73, "energy_above_this_place's_lowest_in_the_relaxations_eV": {"PBEsol": 0.01}, "moment_muB": {"PBEsol": 2.2}}], "clean_slab_in_PBEsol": {"work_function_eV": 5.62, "atom_of_the_terrace": {"neighbours_within_3.3_ang": 9, "filled_d_states'_centre_relative_to_the_Fermi_level_eV": -2.84}, "atom_of_the_foot": {"neighbours_within_3.3_ang": 11, "filled_d_states'_centre_relative_to_the_Fermi_level_eV": -3.02}, "atom_of_the_edge": {"neighbours_within_3.3_ang": 7, "filled_d_states'_centre_relative_to_the_Fermi_level_eV": -2.65}}, "bulk_lattices_ang": {"PBEsol": {"a": 3.917}, "RPBE": {"a": 3.991}, "LDA": {"a": 3.902}}, "run_times": ["PBEsol fit of a bulk lattice, in VASP (1 atoms): 38 s on 16 vCPUs (AMD EPYC).", "RPBE fit of a bulk lattice, in VASP (1 atoms): 43 s on 16 vCPUs (AMD EPYC).", "LDA fit of a bulk lattice, in VASP (1 atoms): 37 s on 16 vCPUs (AMD EPYC).", "PBEsol relaxation of a slab, in VASP (27 atoms): 990 s on 16 vCPUs (AMD EPYC).", "PBEsol relaxation of a slab, in VASP, 6 runs (81 to 82 atoms): 2,161 to 14,340 s each on 32 vCPUs (AMD EPYC, Intel Xeon).", "PBEsol relaxation of a slab, in VASP, which ended unfinished (82 atoms): 7,720 s on 32 vCPUs (AMD EPYC).", "PBEsol single point of a slab, in VASP, 6 runs (81 to 82 atoms): 1,459 to 2,809 s each on 32 vCPUs (AMD EPYC, Intel Xeon).", "RPBE single point of a slab, in VASP, 5 runs (81 to 82 atoms): 2,407 to 5,114 s each on 32 vCPUs (AMD EPYC).", "LDA single point of a slab, in VASP, 5 runs (81 to 82 atoms): 1,624 to 4,360 s each on 32 vCPUs (AMD EPYC, Intel Xeon)."]}